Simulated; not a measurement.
{"material": "Fm-3m ScSb(100) on I4/mmm Ba₂ZrO₄(001)", "family": "metals on semiconductors and insulators", "design": {"substrate": "Ba2ZrO4", "film": "ScSb", "fit": 1}, "method": "One abrupt interface between two stoichiometric slabs in vacuum, at 0 K, with the film strained to the substrate. Indices are on the axes of each space group's standard setting. Each crystal was relaxed beforehand in r²SCAN+rVV10 in VASP. The learned potential PET-MAD ranked its faces and endings, and with D3 chose the arrangement, and but for magnetic metals and some other magnets set the film's thinning and inner displacements and each slab's far face, which DFT holds as they are. r²SCAN+rVV10 in our DFT code (PAW, 480 eV, dipole correction) relaxed up to 6 Å on each side of the interface, and the same atoms of each slab alone, for up to three pairs of endings. The values are those of the pair with the highest work of separation less the cost of its two cuts, which is the potential's less what the bare slabs gain in DFT. Band edges are those of the unstrained bulk crystals in HSE06, plus any spin–orbit shift from r²SCAN in VASP, lined up by the atoms' potentials in each slab's middle, and followed to the interface along any field there.", "check_against_measurements": {"summary": "The barriers were compared with published measurements on 249 pairs, whatever face was measured and with a pair's two barriers related by its measured gap, and were 0.45 eV off for electrons and 0.53 for holes (root mean square), with the largest misses on wide gaps. Their differences between two substrates under one metal beat predicting none, though for electrons only narrowly without the gaps of over 5 eV, but those between two metals on one substrate didn't: they were 0.44 eV off against 0.38, though 70% of those measured at 0.2 eV or more had the right sign. The works were compared with those of 62 pairs, mostly from liquid drops on ceramics or glass and then raised by 28% (the median by which the solid metals' calculated surface energies exceed their liquids' measured surface tensions), and were 0.76 J/m² too high on average, most of all on nitrides, SiC and diamond, and their differences were worse than predicting none (1.04 against 0.54 J/m²). The dipole is unchecked. Where two metals' barriers were calculated to differ by 0.65 eV or more, the measured difference was typically a third of that, so a ranking of metals is the calculation's, and may not hold in real contacts. The 25 electron barriers that were calculated at 0.6 eV or less, with 1.5 eV or more for holes, were 0.5 eV too low on average. About a fifth of the library was added after this comparison: most of its magnets, ordered alloys and semimetals, every crystal of over 24 atoms, and those with Pr, Nd or a noble gas. Eleven electron barriers with those metals, seven of them Cr's, were then 0.77 eV off, or 0.43 without Cr on BN, which was 2.2 eV too low. Three more were stopped unfinished.", "properties": {"electron barrier": {"bar": "missed, with an error in a change of substrate of 0.63 eV, against a bar of 0.40 and 1.31 for predicting no change", "least_change_taken_as_resolved": "0.65 eV"}, "hole barrier": {"bar": "missed, with an error in a change of substrate of 0.80 eV, against a bar of 0.40 and 1.71 for predicting no change", "least_change_taken_as_resolved": "0.8 eV"}}, "failed": {"a barrier's change between two metals on one substrate": "an error of 0.44 eV, against a bar of 0.40 and 0.38 for predicting no change", "work of separation": "an error in a change of 1.04 J/m², against a bar of 0.45 and 0.54 for predicting no change"}}, "known_limit": "Against measurements of liquid metals on crystals with a gap, this method's works of separation did worse than predicting no change. They are those of ideal, clean faces, and can be many times the measured ones, above all on diamond, SiC and nitrides. Our DFT code often warns that a k-mesh, which is shifted off Γ, lacks the crystal's symmetry. For 107 bulk crystals with that warning, the HSE06 gaps were within 0.1 eV of VASP's. Its effect on the slabs is untested.", "warnings": ["Nothing tests how far the two crystals would react in time, or whether this interface could be grown. Other faces, endings or oxygen contents can give very different values."], "caution": "Some of these results are doubtful; see the notes after them.", "substrate": {"formula": "Ba2ZrO4", "space_group": "I4/mmm", "lattice_lengths_A": [4.182, 4.182, 13.431], "face": "(001)", "cells_in_the_ending": 1, "outer_planes_before_relaxing": "BaO, ZrO₂ at 2.1 Å", "on_the_relaxed_bare_face": "each element's outermost atom lies at a depth of 0.0 Å for O, 0.1 Å for Ba and 2.1 Å for Zr", "hse06_gap_eV": 4.61, "r2scan_rvv10_gap_without_spin_orbit_coupling_eV": 3.61, "spin_orbit_coupling_included": true, "bare_ionisation_energy_eV": 4.76, "bare_electron_affinity_eV": 0.15}, "film": {"formula": "ScSb", "space_group": "Fm-3m", "lattice_lengths_A": [5.872, 5.872, 5.872], "face": "(100)", "cells_in_the_ending": 1, "outer_planes_before_relaxing": "ScSb, ScSb at 2.9 Å", "on_the_relaxed_bare_face": "each element's outermost atom lies at a depth of 0.0 Å for Sb and 0.3 Å for Sc", "note": "The lattice lengths are the unstrained crystal's, and the bare levels the strained film's.", "bare_work_function_eV": 4.31}, "fit": "1 cell of ScSb(100) on 1 of Ba₂ZrO₄(001), with [01-1] along [010], in 17.5 Å² and 29 atoms; the film is strained by +0.7% and +0.7% in the plane and +0.0% along its normal", "values": {"electron_barrier_eV": 0.29, "hole_barrier_eV": 4.32, "work_of_separation_J_per_m2": 1.11, "shortest_distance_across_A": 2.17, "interface_dipole_eV": 3.87}, "standard_errors": {"electron_barrier_eV": 0.2, "hole_barrier_eV": 0.2, "interface_dipole_eV": 0.2}, "definitions": {"electron_barrier_eV": "The substrate's conduction edge less the Fermi level.", "hole_barrier_eV": "The Fermi level less the substrate's valence edge.", "work_of_separation_J_per_m2": "The energy to part the interface into two relaxed slabs, with the film still strained.", "shortest_distance_across_A": "The shortest distance between an atom of the substrate and one of the film.", "interface_dipole_eV": "How far joining raises the film's levels against the substrate's, from where a common vacuum level puts them.", "standard_errors": "Rough allowances for tied endings, a field in a slab, charge in r²SCAN's bands or a semimetal's gap on the k-mesh. They aren't statistical, and leave out the method's own error."}, "search": ["the learned potential PET-MAD, with D3's dispersion, relaxed 32 placings, and has a work of separation of 1.26 J/m² for this one", "Ba₂ZrO₄ ends, before relaxing and in one cell of its face, in BaO, ZrO₂ at 2.1 Å", "ScSb ends, before relaxing and in one cell of its face, in ScSb, ScSb at 2.9 Å"], "other_endings": [], "bonding": "shortest distance across 2.17 Å (Sc–O, the film's atom first); contacts within 1.17 times their covalent radii and 0.7 Å of both atoms' shortest: Sc–O 5.7 per nm² at 2.17 Å, Sb–Ba 5.7 per nm² at 3.11 Å", "structure": {"cell_A": [[4.182, 0.0, 0.0], [0.0, 4.182, 0.0], [0.0, 0.0, 43.2]], "symbols": "O Ba Zr O O Ba O O Ba Zr O O Ba O O Ba Zr O O Ba O Sc Sb Sc Sb Sc Sb Sc Sb", "substrate_atoms": 21, "positions_from_the_learned_potential_A": [[4.17, 0.0, 6.93], [2.09, 2.09, 7.05], [4.18, 0.0, 9.0], [2.09, 4.18, 9.0], [4.18, 2.09, 9.0], [2.09, 2.09, 11.01], [4.18, 0.01, 11.15], [2.09, 2.09, 13.61], [0.0, 0.0, 13.75], [2.09, 2.09, 15.73], [0.0, 2.09, 15.73], [2.09, 0.0, 15.73], [0.0, 0.0, 17.71], [2.09, 2.09, 17.85], [4.18, 4.17, 20.39], [2.09, 2.09, 20.42], [4.18, 4.18, 22.44], [2.09, 4.17, 22.45], [0.0, 2.08, 22.46], [2.09, 2.08, 24.31], [0.0, 4.17, 24.69], [2.08, 2.08, 35.98], [4.17, 4.17, 36.27], [4.18, 4.17, 33.24], [2.08, 2.07, 33.16], [2.08, 2.08, 30.31], [4.17, 4.17, 30.18], [0.0, 4.17, 26.81], [2.09, 2.08, 27.45]], "relaxed_positions_A": [[4.17, 0.0, 6.93], [2.09, 2.09, 7.05], [4.18, 0.0, 9.0], [2.09, 4.18, 9.0], [4.18, 2.09, 9.0], [2.09, 2.09, 11.01], [4.18, 0.01, 11.15], [2.09, 2.09, 13.61], [0.0, 0.0, 13.75], [2.09, 2.09, 15.73], [0.0, 2.09, 15.73], [2.09, 0.0, 15.73], [0.0, 0.0, 17.71], [2.09, 2.09, 17.85], [4.18, 4.18, 20.36], [2.09, 2.09, 20.46], [4.18, 4.18, 22.45], [2.09, 4.18, 22.43], [-0.0, 2.08, 22.43], [2.09, 2.08, 24.32], [-0.0, 4.17, 24.65], [2.08, 2.09, 35.96], [4.18, 4.17, 36.25], [4.18, 4.17, 33.23], [2.09, 2.08, 33.14], [2.09, 2.08, 30.29], [4.18, 4.17, 30.15], [-0.0, 4.17, 26.83], [2.09, 2.08, 27.43]], "largest_force_eV_per_A": 0.035}, "notes_on_the_results": {"warnings": ["The Fermi level has reached r²SCAN's own conduction band, whose carriers hold it back, so the barriers are less sure. The edges are read just behind the relaxed atoms."]}, "run_times": ["structure search with the learned potential PET-MAD and D3 (29 atoms): 91 s on 16 vCPUs (AMD EPYC).", "r²SCAN+rVV10 potentials and edges of a bulk crystal in our DFT code (7 atoms): 8 s on 16 vCPUs (AMD EPYC).", "HSE06 band edges of a bulk crystal in our DFT code (7 atoms): 9 s on 16 vCPUs (AMD EPYC).", "r²SCAN+rVV10 relaxation of a slab in our DFT code (29 atoms): 168 s on 16 vCPUs (AMD EPYC).", "r²SCAN+rVV10 single point of a slab in our DFT code (29 atoms): 117 s on 16 vCPUs (AMD EPYC).", "r²SCAN+rVV10 relaxation of a slab in our DFT code, 2 runs (8 to 21 atoms): 20 to 21 s each on 16 vCPUs (AMD EPYC, Intel Xeon).", "r²SCAN+rVV10 single point of a slab in our DFT code, 2 runs (8 to 21 atoms): 10 to 31 s each on 16 vCPUs (AMD EPYC)."]}